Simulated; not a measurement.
{"formula": "Ce3Cm5N8", "space_group": "R-3m", "property": "magnetic ground state among collinear orders", "method": {"name": "r²SCAN", "program": "dft", "known_error": "On compounds of Ce, Yb and the actinides in our tests, it told rightly whether a magnet has a net moment or is an antiferromagnet in 29 of 41, and gave moments to 30 of 43 that have no magnetic order."}, "notes": ["The moments are spins alone, and a site's is that within a sphere whose radius is about 0.4 of its atom's shortest bond.", "A label such as Cm1 counts that element's sites, in the structure's order.", "The values with spin–orbit coupling rest on a further run, with no atom moved and the spins started along c. All the others leave it out.", "Nearly all the compounds of Cm from which the hull is built are copies of like elements' compounds, so a missing competing phase is likelier than usual.", "r²SCAN leaves the 4f electron of trivalent Ce at the Fermi level, which can make an insulator a metal. A partly filled 4f shell has several states in r²SCAN, and a calculation can end in one that is up to 0.1 eV per atom above the lowest.", "r²SCAN can give a metal moments that are too large, or that the real one lacks, and can choose the wrong order.", "The moment on Ce is the spin alone, without the orbital moment, which opposes the spin and is usually larger."], "caution": "Some of these results are doubtful; see the notes after them.", "values": {"magnetic_order": "antiferromagnetic", "kind_of_order_is_decided_in_this_method": true, "net_moment_μB_per_formula_unit": 0.0, "site_moments_μB": {"Ce": [0.52, -0.52], "Cm1": [6.5, -6.5], "Cm2": [6.49, -6.49], "Cm3": [6.51, -6.51], "N1": [0.11, -0.11, 0.06, -0.06], "N2": [0.12, -0.12, 0.04, -0.04]}, "with_spin_orbit": {"sizes_of_spin_moments_μB": {"Ce": 0.48, "Cm": 6.31}}, "without_it_on_the_same_k_points": {"sizes_of_spin_moments_μB": {"Ce": 0.5, "Cm": 6.51}}, "list_of_orders": [{"order": "the ground state's order (spins opposed in none of the Cm1–Cm3 pairs at 3.57 Å, half of the Cm2–Cm3 pairs at 3.57 Å, half of the Cm1–Cm2 pairs at 5.05 Å and none of the Ce–Cm2 pairs at 3.57 Å)", "energy_meV_per_magnetic_atom": -9.6}, {"order": "spins opposed in none of the Cm1–Cm3 pairs at 3.57 Å, half of the Cm2–Cm3 pairs at 3.57 Å, half of the Cm1–Cm2 pairs at 5.05 Å and all of the Ce–Cm2 pairs at 3.57 Å", "energy_meV_per_magnetic_atom": -7.3}, {"order": "spins opposed in 1/3 of the Cm1–Cm3 pairs at 3.57 Å, 1/3 of the Cm2–Cm3 pairs at 3.57 Å, 1/3 of the Cm1–Cm2 pairs at 5.05 Å and 1/3 of the Ce–Cm2 pairs at 3.57 Å", "energy_meV_per_magnetic_atom": -5.0}, {"order": "parallel spins", "energy_meV_per_magnetic_atom": 0}, {"order": "spins opposed in all of the Cm1–Cm3 pairs at 3.57 Å, none of the Cm2–Cm3 pairs at 3.57 Å, all of the Cm1–Cm2 pairs at 5.05 Å and none of the Ce–Cm2 pairs at 3.57 Å", "energy_meV_per_magnetic_atom": 0.8}]}, "structure": {"cell": {"a": 7.141, "c": 17.51}, "sites": [["Ce", "9d", 0.5, 0, 0.5], ["Cm", "3a", 0, 0, 0], ["Cm", "3b", 0, 0, 0.5], ["Cm", "9e", 0.5, 0, 0], ["N", "6c", 0, 0, 0.2494], ["N", "18h", 0.1659, 0.8341, 0.0841]], "relaxed_in": "r²SCAN", "starting_structure": "a guess, made by putting other elements into another crystal's structure, with its cell estimated from like compounds, by learned potentials and a fit to DFT's volumes"}, "ground_state": {"method": "r²SCAN", "program": "dft", "energy_above_hull_meV_per_atom": 0}, "notes_on_the_results": {"notes": ["By their coarse meshes of k-points, the list's energies can be several meV off.", "Cm spins are opposed in half of the Cm2–Cm3 pairs at 3.57 Å and in half of the Cm1–Cm2 pairs at 5.05 Å. Ce spins are parallel out to 3.57 Å, and opposed in half of the Ce–Ce pairs at 6.19 Å and in half at 7.14 Å. The spins form (001) layers 2.9 Å apart, two up and two down. The pairs of Cm spins that N bridges at over 140° are Cm–N–Cm at 5.05 Å (179°), half opposed.", "This is the lowest state found from 42 collinear starts. The list's distances and energies, per Ce or Cm atom, are from rougher runs with fewer k-points, on the structure relaxed from parallel spins. With the two compared states relaxed and with the full k-points, this state lies 9.0 meV per Ce or Cm atom below parallel spins. The list leaves out further states, from −3.9 up.", "In its magnetic order, a distortion shifts atoms by up to 0.01 Å, which is averaged out in the structure that is given."]}}